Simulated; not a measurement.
{"formula": "Zr13S24", "space_group": "P-1", "property": "Bader charges", "method": {"name": "r²SCAN, with Bader's analysis of the density", "program": "our DFT code", "known_error": "In our tests on over 100 crystals, our DFT code's and VASP's mean charges of an element differed by 0.01 e in the median, and by about 0.3 e at most, in perchlorates, where our DFT code's match a calculation with all the electrons."}, "notes": ["Sites are numbered by element in the order of the structure's list, and are given only where an element's atoms differ by 0.05 e or more.", "A Bader charge is not an oxidation state: in a salt it's usually smaller, and in an alloy it also counts how the atoms share the space.", "Our own script averages the atoms' charges, and gives any maximum of the density on a bond between two like atoms of a non-metal or metalloid to those atoms.", "Electrons between the atoms, as in an electride, count as an atom's unless the density has a maximum there."], "structure": {"cell": {"a": 9.53, "b": 9.534, "c": 11.012, "alpha": 67.29, "beta": 67.23, "gamma": 83.78}, "sites": [["Zr", "1a", 0, 0, 0], ["Zr", "1c", 0, 0.5, 0], ["Zr", "1d", 0.5, 0, 0], ["Zr", "2i", 0.0055, 0.5044, 0.6602], ["Zr", "2i", 0.249, 0.2577, 0.1667], ["Zr", "2i", 0.2505, 0.2561, 0.4959], ["Zr", "2i", 0.2598, 0.2594, 0.8271], ["Zr", "2i", 0.4916, 0.0012, 0.3346], ["S", "2i", 0.0386, 0.7077, 0.0849], ["S", "2i", 0.0368, 0.7044, 0.4175], ["S", "2i", 0.0362, 0.7026, 0.7546], ["S", "2i", 0.2089, 0.0445, 0.0815], ["S", "2i", 0.2109, 0.0447, 0.7499], ["S", "2i", 0.211, 0.0501, 0.4128], ["S", "2i", 0.2853, 0.4574, 0.2527], ["S", "2i", 0.288, 0.4582, 0.9194], ["S", "2i", 0.2906, 0.4583, 0.5818], ["S", "2i", 0.4586, 0.7967, 0.2481], ["S", "2i", 0.4664, 0.7987, 0.5779], ["S", "2i", 0.4653, 0.7986, 0.913]], "relaxed_in": "r²SCAN", "starting_structure": "a guess, made by putting other elements into another crystal's structure, and relaxing or resizing it with learned potentials"}, "values": {"mean_charges_e": {"Zr": 2.11, "S": -1.14}, "charges_of_unlike_sites_e": {"Zr1": 1.91, "Zr2": 2.12, "Zr3": 2.14, "Zr4": 2.13, "Zr5": 2.14, "Zr6": 2.15, "Zr7": 2.03, "Zr8": 2.16, "S1": -1.23, "S2": -1.11, "S3": -1.12, "S4": -1.23, "S5": -1.23, "S6": -1.1, "S7": -1.1, "S8": -1.12, "S9": -1.12, "S10": -1.12, "S11": -1.11, "S12": -1.12}, "mean_basin_volumes_Å3": {"Zr": 12.7, "S": 28.6}}, "ground_state": {"method": "r²SCAN", "program": "our DFT code", "energy_above_hull_meV_per_atom": 16, "magnetic_order": "none"}, "notes_on_the_results": {"notes": ["The remaining notes are on the crystal's structure and ground state.", "The ground state's Fermi level lies about 0.6 eV above a gap of about 1.1 eV, with 4 electrons between them for every 37 atoms."]}, "run_times": {"this_property": ["Our DFT code, r²SCAN single point with Bader charges (37 atoms, 294 k-points): 2.3 min on 16 vCPUs (AMD EPYC)."]}}